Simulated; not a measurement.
{"material": "P6₃/mmc Pr(0001) on P4₁2₁2 TeO₂(110)", "family": "metals on semiconductors and insulators", "design": {"substrate": "TeO2", "film": "Pr", "fit": 1}, "method": "Our DFT code. r²SCAN+rVV10 with PAW at 480 eV and a dipole correction, on two stoichiometric slabs that meet at one interface, in vacuum. A metal's slab is about 12 Å thick, and another's about 18 to 22 Å, or less in the densest crystals. The learned potential PET-MAD, with D3, thins the strained film, relaxes each slab's far face, and searches the placings of a few stored endings. It moves a magnetic metal, and some other magnets, only as a whole, and those thin as a usual metal does. For up to three pairs of endings, DFT then relaxes up to 6 Å on each side of the interface, with the rest of the film rigid, and the same atoms of each slab alone. The values are those of the pair with the highest work of separation less the cost of its two cuts, which is the potential's less what the bare slabs gain in DFT. Band edges are the unstrained bulk crystals' in HSE06, plus spin–orbit shifts from r²SCAN in VASP where an element is as heavy as Cu (in a magnet, only with Se, Br, Te or I). They are lined up by the atoms' potentials in each slab's middle, and followed to the interface along any field there. Where a metal's carriers enter r²SCAN's own bands, they are read just behind the relaxed atoms. The crystals were relaxed once beforehand in VASP's r²SCAN+rVV10, and PET-MAD ranked their faces.", "check_against_measurements": {"summary": "The barriers were compared with published measurements on 249 pairs, whatever face was measured and with a pair's two barriers related by its measured gap, and were 0.45 eV off for electrons and 0.53 for holes (root mean square), with the largest misses on wide gaps. Their differences between two substrates under one metal beat predicting none, though for electrons only narrowly without the gaps of over 5 eV, but those between two metals on one substrate didn't: they were 0.44 eV off against 0.38, though 70% of those measured at 0.2 eV or more had the right sign. The works were compared with those of 62 pairs, mostly from liquid drops on ceramics or glass and then raised by 28% (the median by which the solid metals' calculated surface energies exceed their liquids' measured surface tensions), and were 0.76 J/m² too high on average, most of all on nitrides, SiC and diamond, and their differences were worse than predicting none (1.04 against 0.54 J/m²). The dipole is unchecked. Where two metals' barriers were calculated to differ by 0.65 eV or more, the measured difference was typically a third of that, so a ranking of metals is the calculation's, and may not hold in real contacts. The 25 electron barriers that were calculated at 0.6 eV or less, with 1.5 eV or more for holes, were 0.5 eV too low on average. About a fifth of the library was added after this comparison: most of its magnets, ordered alloys and semimetals, every crystal of over 24 atoms, and those with Pr, Nd or a noble gas. Eleven electron barriers with those metals, seven of them Cr's, were then 0.77 eV off, or 0.43 without Cr on BN, which was 2.2 eV too low. Three more were stopped unfinished.", "properties": {"electron barrier": {"bar": "missed, with an error in a change of substrate of 0.63 eV, against a bar of 0.40 and 1.31 for predicting no change", "least_change_taken_as_resolved": "0.65 eV"}, "hole barrier": {"bar": "missed, with an error in a change of substrate of 0.80 eV, against a bar of 0.40 and 1.71 for predicting no change", "least_change_taken_as_resolved": "0.8 eV"}}, "failed": {"a barrier's change between two metals on one substrate": "an error of 0.44 eV, against a bar of 0.40 and 0.38 for predicting no change", "work of separation": "an error in a change of 1.04 J/m², against a bar of 0.45 and 0.54 for predicting no change"}}, "known_limit": "Against measurements of liquid metals on crystals with a gap, this method's works of separation did worse than predicting no change. They are those of ideal, clean faces, and can be many times the measured ones, above all on diamond, SiC and nitrides.", "no_result": "In the learned potential PET-MAD the two crystals' atoms mix at once, so the search found no abrupt interface.", "run_times": ["HSE06 band edges of a bulk crystal in our DFT code (12 atoms): 10 s on 16 vCPUs (AMD EPYC).", "r²SCAN+rVV10 potentials and edges of a bulk crystal in our DFT code (12 atoms): 5 s on 16 vCPUs (AMD EPYC)."]}